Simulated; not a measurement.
{"formula": "YNi2In3", "space_group": "Cmcm", "property": "orbital make-up of the electronic states", "method": {"name": "r²SCAN, with Löwdin's projections of the states", "program": "our DFT code", "known_error": "In our tests on 61 crystals, our DFT code and VASP agreed within 0.05 eV on a centre and 1 point on a share nine times in ten, but another choice of orbitals often changes a share by 10 to 60% of itself, and typically moves a centre by 0.1 eV, or by 0.3 for an early metal's d and 0.7 for a metal's p."}, "notes": ["Our DFT code projects the states on free atoms' orbitals, made orthogonal by Löwdin's method, and our own script averages over energy, so counts and shares are approximate.", "A shell's centre is the mean energy of the middle 80% of its filled states, over all its element's atoms, and its marks are the means around their 10% and 90% points. Its count includes its share of the bonds, so a formally empty shell has one too.", "Energies are from the Fermi level, and states are counted down to −12 eV, or −17 for Y 4d, In 5s and In 5p. A shell may have gaps between its marks, so its centre is a mean and needn't be a level. Weight in a distant band can pull a mark far out, and the centre too.", "Densities of states are of both spins, and are converged to about 5%, except beside narrow peaks and in dips. Those at the Fermi level are averaged over about 0.1 eV, so beside a steep edge they take in its tail.", "The rest of the states lies in shells that aren't named, such as most elements' outer s, or in no orbital, as between the atoms. Most metals' empty p shells aren't projected on, so their neighbours' counts and shares take in part of that weight.", "The d shell of Y is wide enough to take in part of the neighbours' states, so its weight in the filled states and at the Fermi level can be too high.", "These states are calculated without spin–orbit coupling, which would split In 5p."], "caution": "The crystal's structure or ground state is in some doubt; see the notes after the results.", "structure": {"cell": {"a": 9.384, "b": 8.698, "c": 5.622}, "sites": [["Y", "4c", 0, 0.1054, 0.25], ["Ni", "8e", 0.2634, 0, 0], ["In", "4c", 0, 0.468, 0.25], ["In", "8g", 0.1709, 0.767, 0.25]], "relaxed_in": "r²SCAN", "starting_structure": "a guess, made by putting other elements into a known structure and scaling its cell"}, "values": {"filled_shells": {"Y 4d": {"electrons_per_atom": 2.1, "centre_eV": -2.29, "lower_mark_eV": -5.9, "upper_mark_eV": -0.4}, "Ni 3d": {"electrons_per_atom": 8.9, "centre_eV": -1.85, "lower_mark_eV": -2.9, "upper_mark_eV": -0.9}, "In 5s": {"electrons_per_atom": 1.1, "centre_eV": -5.99, "lower_mark_eV": -9.1, "upper_mark_eV": -2.4}, "In 5p": {"electrons_per_atom": 2.2, "centre_eV": -3.39, "lower_mark_eV": -7.5, "upper_mark_eV": -0.7}}, "states_at_the_fermi_level_per_eV_per_atom": 0.52, "mean_states_per_eV_per_atom_in_ranges_from_the_fermi_level": {"−1.5 to 0 eV": 0.89, "−0.3 to 0 eV": 0.54, "0 to 0.3 eV": 0.48, "0 to 1.5 eV": 0.49}, "shares_at_the_fermi_level_percent": {"Ni 3d": 42, "In 5p": 27, "Y 4d": 21, "In 5s": 5, "the rest": 6}, "states_at_the_fermi_level_per_eV_per_atom_of_its_element": {"Y 4d": 0.64, "Ni 3d": 0.65, "In 5s": 0.052, "In 5p": 0.28}}, "ground_state": {"method": "r²SCAN", "program": "our DFT code", "energy_above_hull_meV_per_atom": 92, "magnetic_order": "none"}, "notes_on_the_results": {"notes": ["Within 1.5 eV of the Fermi level the density of states, per eV and atom and averaged over about 0.1 eV, is highest (1.91) at −1.40 eV. It stays above half of that from −2.53 to −1.07 eV, which reaches beyond those 1.5 eV. Within 1.5 eV of the Fermi level it is lowest (0.37) at +0.90 eV.", "The remaining notes are on the crystal's structure and ground state.", "The crystal's relaxation moved far from the starting structure.", "Another structure of this formula, one built by analogy with a form of YNi₂Al₃, in space group P6/mmm, lies 8 meV per atom below the crystal."]}, "run_times": {"this_property": ["Our DFT code, r²SCAN single point with density of states (12 atoms, 252 k-points, 1,452-point k-mesh for the density of states): 54 s on 16 vCPUs (Intel Xeon)."]}}